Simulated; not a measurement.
{"series": "The 180° wall on (11-20), the armchair inversion boundary, in bulk GaN that is strained across its polar axis", "what_changes": "the biaxial strain", "about": "These values are gathered from the members' own records, and the series may have further members that aren't given here. A pair of members is compared in the methods that have both. The methods disagree on it if two put it in opposite orders, each by more than any stated margin, and it's otherwise too close to tell if one is within that margin. Signs are counted likewise. A percentage is null where the mean size is within the margin. Agreement between methods doesn't show that they're right.", "quantities": [{"quantity": "the wall's energy, in mJ/m²", "methods_and_checks": ["Plane-wave PAW DFT at 0 K in the DFT code. r²SCAN+rVV10, r²SCAN and PBEsol each have their own structures, and the LDA and HSE06 are single points on the first's, scaled to their own lattices. No directly measured wall energy was found to check these against."], "members": [{"member": "−4%", "r²SCAN+rVV10": 503.4, "r²SCAN": 472.0, "PBEsol": 469.6, "LDA": 512.9, "HSE06": 456.1}, {"member": "−3%", "r²SCAN+rVV10": 476.5, "r²SCAN": 447.0, "PBEsol": 444.7, "LDA": 485.5, "HSE06": 431.7}, {"member": "−2%", "r²SCAN+rVV10": 450.0, "r²SCAN": 422.4, "PBEsol": 419.7, "LDA": 458.3, "HSE06": 407.7}, {"member": "−1%", "r²SCAN+rVV10": 423.8, "r²SCAN": 398.1, "PBEsol": 395.2, "LDA": 431.5, "HSE06": 384.6}, {"member": "0%", "r²SCAN+rVV10": 398.5, "r²SCAN": 374.6, "PBEsol": 371.5, "LDA": 405.1, "HSE06": 362.2}, {"member": "+1%", "r²SCAN+rVV10": 374.3, "r²SCAN": 352.4, "PBEsol": 348.5, "LDA": 380.3, "HSE06": 340.9}, {"member": "+2%", "r²SCAN+rVV10": 351.1, "r²SCAN": 330.8, "PBEsol": 326.6, "LDA": 356.0, "HSE06": 320.0}, {"member": "+3%", "r²SCAN+rVV10": 329.1, "r²SCAN": 310.4, "PBEsol": 305.7, "LDA": 333.1, "HSE06": 300.6}, {"member": "+4%", "r²SCAN+rVV10": 308.4, "r²SCAN": 291.2, "PBEsol": 286.0, "LDA": 311.4, "HSE06": 282.2}, {"member": "+5%", "r²SCAN+rVV10": 288.7, "r²SCAN": 273.0, "PBEsol": 267.4, "LDA": 290.9, "HSE06": 264.8}], "agreement": {"margin": 2.0, "all methods": {"on_each_member's_sign": {"agree": 10, "disagree": 0}, "on_each_pair's_order": {"agree": 45, "disagree": 0}}, "r²SCAN against r²SCAN+rVV10": {"on_each_member's_sign": {"agree": 10, "disagree": 0}, "on_each_pair's_order": {"agree": 45, "disagree": 0}, "mean_difference": -23.2, "mean_absolute_difference_as_percent_of_the_mean_size": 5.9, "mean_absolute_difference_in_changes_between_members_as_percent_of_their_mean_size": 7.3}, "PBEsol against r²SCAN+rVV10": {"on_each_member's_sign": {"agree": 10, "disagree": 0}, "on_each_pair's_order": {"agree": 45, "disagree": 0}, "mean_difference": -26.9, "mean_absolute_difference_as_percent_of_the_mean_size": 6.9, "mean_absolute_difference_in_changes_between_members_as_percent_of_their_mean_size": 5.7}, "LDA against r²SCAN+rVV10": {"on_each_member's_sign": {"agree": 10, "disagree": 0}, "on_each_pair's_order": {"agree": 45, "disagree": 0}, "mean_difference": 6.12, "mean_absolute_difference_as_percent_of_the_mean_size": 1.6, "mean_absolute_difference_in_changes_between_members_as_percent_of_their_mean_size": 3.5}, "HSE06 against r²SCAN+rVV10": {"on_each_member's_sign": {"agree": 10, "disagree": 0}, "on_each_pair's_order": {"agree": 45, "disagree": 0}, "mean_difference": -35.3, "mean_absolute_difference_as_percent_of_the_mean_size": 9.0, "mean_absolute_difference_in_changes_between_members_as_percent_of_their_mean_size": 11.0}}}, {"quantity": "the barrier to one step of the whole wall, in mJ/m²", "methods_and_checks": ["Plane-wave PAW DFT at 0 K in the DFT code. r²SCAN+rVV10, r²SCAN and PBEsol each have their own structures, and the LDA and HSE06 are single points on the first's, scaled to their own lattices. These barriers are for a periodic cell, and none has been checked against a measurement. In AlN eight defects' effects on one changed by 100% of their mean size, on average, in a cell of twice the area."], "members": [{"member": "−4%", "r²SCAN+rVV10": 446.3, "r²SCAN": 439.3, "PBEsol": 428.6, "LDA": 458.2, "HSE06": 441.6}, {"member": "−3%", "r²SCAN+rVV10": 407.4, "r²SCAN": 401.7, "PBEsol": 391.4, "LDA": 418.0, "HSE06": 403.9}, {"member": "−2%", "r²SCAN+rVV10": 373.5, "r²SCAN": 369.2, "PBEsol": 358.5, "LDA": 382.6, "HSE06": 370.8}, {"member": "−1%", "r²SCAN+rVV10": 343.5, "r²SCAN": 340.5, "PBEsol": 329.5, "LDA": 351.3, "HSE06": 342.1}, {"member": "0%", "r²SCAN+rVV10": 317.5, "r²SCAN": 315.4, "PBEsol": 304.1, "LDA": 323.9, "HSE06": 316.7}, {"member": "+1%", "r²SCAN+rVV10": 294.5, "r²SCAN": 293.5, "PBEsol": 282.0, "LDA": 299.5, "HSE06": 294.4}, {"member": "+2%", "r²SCAN+rVV10": 274.4, "r²SCAN": 274.3, "PBEsol": 262.1, "LDA": 278.2, "HSE06": 275.2}, {"member": "+3%", "r²SCAN+rVV10": 256.4, "r²SCAN": 257.4, "PBEsol": 244.8, "LDA": 259.2, "HSE06": 258.0}, {"member": "+4%", "r²SCAN+rVV10": 240.5, "r²SCAN": 242.5, "PBEsol": 229.5, "LDA": 242.4, "HSE06": 243.1}, {"member": "+5%", "r²SCAN+rVV10": 226.1, "r²SCAN": 229.1, "PBEsol": 215.5, "LDA": 227.0, "HSE06": 229.4}], "agreement": {"margin": 2.0, "all methods": {"on_each_member's_sign": {"agree": 10, "disagree": 0}, "on_each_pair's_order": {"agree": 45, "disagree": 0}}, "r²SCAN against r²SCAN+rVV10": {"on_each_member's_sign": {"agree": 10, "disagree": 0}, "on_each_pair's_order": {"agree": 45, "disagree": 0}, "mean_difference": -1.72, "mean_absolute_difference_as_percent_of_the_mean_size": 0.9, "mean_absolute_difference_in_changes_between_members_as_percent_of_their_mean_size": 4.5}, "PBEsol against r²SCAN+rVV10": {"on_each_member's_sign": {"agree": 10, "disagree": 0}, "on_each_pair's_order": {"agree": 45, "disagree": 0}, "mean_difference": -13.4, "mean_absolute_difference_as_percent_of_the_mean_size": 4.2, "mean_absolute_difference_in_changes_between_members_as_percent_of_their_mean_size": 3.1}, "LDA against r²SCAN+rVV10": {"on_each_member's_sign": {"agree": 10, "disagree": 0}, "on_each_pair's_order": {"agree": 45, "disagree": 0}, "mean_difference": 6.02, "mean_absolute_difference_as_percent_of_the_mean_size": 1.9, "mean_absolute_difference_in_changes_between_members_as_percent_of_their_mean_size": 5.2}, "HSE06 against r²SCAN+rVV10": {"on_each_member's_sign": {"agree": 10, "disagree": 0}, "on_each_pair's_order": {"agree": 45, "disagree": 0}, "mean_difference": -0.49, "mean_absolute_difference_as_percent_of_the_mean_size": 0.7, "mean_absolute_difference_in_changes_between_members_as_percent_of_their_mean_size": 3.6}}}]}